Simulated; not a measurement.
{"formula": "Sr4Al3Sn", "space_group": "Pmm2", "property": "magnetic ground state among collinear orders", "method": {"name": "r²SCAN", "program": "dft", "known_error": "On metals with no moment on V to Ni or in an f shell in our tests, it told rightly whether a magnet has a net moment or is an antiferromagnet in 4 of 7, gave moments to 7 of 18 that have no magnetic order, and made weak magnets' moments several times too large. Its competing phases and elements may have used any of our builds. Put on one zero, their energies agreed within 0.13 meV per atom in nine of ten, but about one magnetic run in fifty ended in another state."}, "notes": ["The moments are spins alone, and a site's is that within a sphere whose radius is about 0.4 of its atom's shortest bond.", "A label such as Sr2 counts that element's sites, in the structure's order.", "The values with spin–orbit coupling rest on a further run, with no atom moved and the spins started along c. All the others leave it out.", "The polarisation is averaged over about 0.1 eV.", "This is the lowest state found from two collinear starts."], "caution": "Some of these results are doubtful; see the notes after them.", "values": {"magnetic_order": "ferromagnetic", "kind_of_order_is_decided_in_this_method": false, "net_moment_μB_per_formula_unit": 0.67, "magnetisation_T": 0.029, "site_moments_μB": {"Sr2": 0.04, "Sr4": 0.03, "Al1": 0.04, "Al3": 0.04}, "spin_polarisation_at_fermi_level_percent": 0, "with_spin_orbit": {"net_spin_moment_μB_per_formula_unit": 0.59}, "without_it_on_the_same_k_points": {"net_spin_moment_μB_per_formula_unit": 0.6}}, "structure": {"cell": {"a": 4.546, "b": 4.945, "c": 12.115}, "sites": [["Sr", "1a", 0, 0, 0], ["Sr", "1b", 0, 0.5, 0.5014], ["Sr", "1c", 0.5, 0, 0.2842], ["Sr", "1d", 0.5, 0.5, 0.7815], ["Al", "1a", 0, 0, 0.6979], ["Al", "1b", 0, 0.5, 0.2091], ["Al", "1c", 0.5, 0, 0.5862], ["Sn", "1d", 0.5, 0.5, 0.072]], "relaxed_in": "r²SCAN", "starting_structure": "a guess, made by putting other elements into a known structure and scaling its cell"}, "ground_state": {"method": "r²SCAN", "program": "dft", "energy_above_hull_meV_per_atom": 80}, "notes_on_the_results": {"notes": ["The magnetic order is undecided, since no order with opposed spins was tried. The values are for parallel spins. DFT often gives a metal weak moments that the real one lacks, so this one's may not be real."]}}